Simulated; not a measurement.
{"formula": "BaPt4B", "space_group": "Pnma", "property": "plasma frequency and Fermi velocity", "method": {"name": "r²SCAN", "program": "The DFT code and BoltzTraP2 26.3.1", "known_error": "In our tests on 28 metals, its plasma frequencies missed the measured ones by 13% in the median and were mostly too high, most of all in the magnets Fe and FeSn, at 1.7 and 2.6 times the measured."}, "notes": ["BoltzTraP2 interpolated the bands from 1578 irreducible k-points. The sums over the Fermi surface are at 300 K, without spin–orbit coupling. The plasma frequency is Drude's, unscreened. All electrons are taken to have one mean free path λ, which isn't calculated. Correlations that make electrons heavier are left out."], "structure": {"cell": {"a": 6.125, "b": 5.673, "c": 12.094}, "sites": [["Ba", "4c", 0.1869, 0.25, 0.1667], ["Pt", "4c", 0.1012, 0.25, 0.7353], ["Pt", "4c", 0.4298, 0.25, 0.5619], ["Pt", "8d", 0.1729, 0.5074, 0.4172], ["B", "4c", 0.0933, 0.25, 0.55]], "relaxed_in": "r²SCAN", "starting_structure": "a guess, made by putting other elements into another crystal's structure, and relaxing or resizing it with learned potentials"}, "values": {"plasma_frequency_eV": 2.64, "rms_fermi_velocity_1e5_m_per_s": 4.31, "resistivity_times_mean_free_path_1e-16_ohm_m2": 33.1, "lowest_plasma_frequency_eV": 1.82, "highest_plasma_frequency_eV": 3.46, "resistivity_times_mean_free_path_along_best_axis_1e-16_ohm_m2": 20.6, "resistivity_times_mean_free_path_along_worst_axis_1e-16_ohm_m2": 57.7}, "ground_state": {"method": "r²SCAN", "program": "dft", "energy_above_hull_meV_per_atom": 0, "magnetic_order": "none"}, "notes_on_the_results": {"notes": ["The plasma frequency is 3.46 eV along a, 2.37 along b and 1.82 along c, with a root mean square of 2.64. On their own k-mesh, these sums have 0.25 states per eV and atom at the Fermi level.", "The resistivity times λ is 20.6 × 10⁻¹⁶ Ω m² along a, 40.2 along b and 57.7 along c, with a harmonic mean of 33.1."]}, "run_times": {"this_property": ["r²SCAN single point with band energies, 12 runs (24 atoms, 120 k-points): from 27 s (bands at 42 k-points) to 2.6 min (bands at 526 k-points) on 16 vCPUs (Intel Xeon), summing to 21 min.", "BoltzTraP2, band interpolation and Boltzmann transport, 5 runs (24 atoms): from 3 s (10 bands, 234 irreducible k-points) to 18 s (10 bands, 1,578 irreducible k-points) on 4 vCPUs (AMD EPYC), summing to 38 s.", "Together these used 5.6 vCPU-hours."]}}